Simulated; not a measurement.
{"formula": "Cs3OsO5", "space_group": "Cmcm", "property": "magnetic ground state among collinear orders", "method": {"name": "r²SCAN", "program": "dft", "known_error": "On insulators without a U in our tests, it told rightly whether a magnet has a net moment or is an antiferromagnet in 124 of 135, missed measured ordered moments by 0.4 μB on average, and gave an order to 9 of 22 that really have none. Its competing phases and elements may have used any of our builds. Put on one zero, their energies agreed within 0.13 meV per atom in nine of ten, but about one magnetic run in fifty ended in another state."}, "notes": ["The moments are spins alone, and a site's is that within a sphere whose radius is about 0.4 of its atom's shortest bond. That holds only a third to three quarters of a 4d or 5d ion's spin.", "A label such as O1 counts that element's sites, in the structure's order.", "The values with spin–orbit coupling rest on a further run, with no atom moved and the spins started along c. All the others leave it out.", "The magnetic orders were compared without spin–orbit coupling, which is strong on Os, and can change which is lowest."], "caution": "Some of these results are doubtful; see the notes after them.", "structure": {"cell": {"a": 9.757, "b": 8.721, "c": 9.121}, "sites": [["Cs", "4c", 0, 0.2014, 0.25], ["Cs", "8e", 0.2723, 0, 0], ["Os", "4c", 0, 0.7475, 0.25], ["O", "4c", 0, 0.5392, 0.25], ["O", "8f", 0, 0.1608, 0.5758], ["O", "8g", 0.1924, 0.7452, 0.25]], "relaxed_in": "r²SCAN", "starting_structure": "a guess, made by putting other elements into another crystal's structure, and relaxing or resizing it with learned potentials"}, "values": {"magnetic_order": "antiferromagnetic", "kind_of_order_is_decided_in_this_method": true, "net_moment_μB_per_formula_unit": 0.0, "site_moments_μB": {"Os": [0.33, -0.33], "O1": [0.06, -0.06], "O3": [0.13, -0.13]}, "with_spin_orbit": {"sizes_of_spin_moments_μB": {"Os": 0.3}}, "without_it_on_the_same_k_points": {"sizes_of_spin_moments_μB": {"Os": 0.33}}, "list_of_orders": [{"order": "spins opposed in all of the Os–Os pairs at 6.28 Å, none at 6.34 Å and half at 6.54 Å", "energy_meV_per_magnetic_atom": -3.7}, {"order": "the ground state's order (spins opposed in all of the Os–Os pairs at 6.28 Å, all at 6.34 Å and none at 6.54 Å)", "energy_meV_per_magnetic_atom": -3.6}, {"order": "spins opposed in all of the Os–Os pairs at 6.28 Å, all at 6.34 Å and all at 6.54 Å", "energy_meV_per_magnetic_atom": -3.5}, {"order": "spins opposed in half of the Os–Os pairs at 6.28 Å, half at 6.34 Å and all at 6.54 Å", "energy_meV_per_magnetic_atom": -2.3}, {"order": "parallel spins", "energy_meV_per_magnetic_atom": 0}]}, "ground_state": {"method": "r²SCAN", "program": "dft", "energy_above_hull_meV_per_atom": 0}, "notes_on_the_results": {"notes": ["By their coarse meshes of k-points, the list's energies can be several meV off.", "Spins are opposed in all of the Os–Os pairs at 6.28 Å and in all at 6.34 Å. The spins form alternating (001) layers, 4.6 Å apart. With its spins parallel, the net moment is 1.00 μB per formula unit, which counts the spin outside the spheres too.", "This is the lowest state found from ten collinear starts. The list's distances and energies, per Os, are from rougher runs with fewer k-points, on the structure relaxed from parallel spins. With the full k-points, and relaxed only where that promised a gain, this state lies 3.5 meV per Os below parallel spins. Relaxing this order promised next to no gain, so its structure is the one to which the parallel start relaxed. The order that is lowest in the list has no final run to set against this one, so the pattern of the opposed spins is in doubt. The list leaves out further states, from −2.1 up.", "Without a U, the gap in r²SCAN of a compound with moments on an open d shell can be several times too narrow."]}}